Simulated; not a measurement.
{"formula": "Mo3NiPtN", "space_group": "P2_13", "property": "Bader charges", "method": {"name": "r²SCAN, with Bader's analysis of the density", "program": "our DFT code", "known_error": "In our tests on over 100 crystals, our DFT code's and VASP's mean charges of an element differed by 0.01 e in the median, and by about 0.3 e at most, in perchlorates, where our DFT code's match a calculation with all the electrons."}, "notes": ["A Bader charge is not an oxidation state: in a salt it's usually smaller, and in an alloy it also counts how the atoms share the space.", "Our own script averages the atoms' charges, and gives any maximum of the density on a bond between two like atoms of a non-metal or metalloid to those atoms.", "Electrons between the atoms, as in an electride, count as an atom's unless the density has a maximum there.", "The values leave out spin–orbit coupling."], "structure": {"cell": {"a": 6.726}, "sites": [["Mo", "12b", 0.0423, 0.1249, 0.8052], ["Ni", "4a", 0.188, 0.188, 0.188], ["Pt", "4a", 0.5636, 0.5636, 0.5636], ["N", "4a", 0.8737, 0.8737, 0.8737]], "relaxed_in": "r²SCAN", "starting_structure": "a guess, made by putting other elements into another crystal's structure, and relaxing or resizing it with learned potentials"}, "values": {"mean_charges_e": {"Mo": 0.96, "Ni": -0.19, "Pt": -1.18, "N": -1.5}, "mean_basin_volumes_Å3": {"Mo": 12.7, "Ni": 11.3, "Pt": 18.1, "N": 8.4}}, "ground_state": {"method": "r²SCAN", "program": "our DFT code", "energy_above_hull_meV_per_atom": 0, "magnetic_order": "none"}, "run_times": {"this_property": ["Our DFT code, r²SCAN single point with Bader charges (24 atoms, 432 k-points): 37 s on 16 vCPUs (AMD EPYC)."]}}